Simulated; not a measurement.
{"formula": "Ir2SnP", "space_group": "P2_1/c", "property": "orbital make-up of the electronic states", "method": {"name": "r²SCAN, with Löwdin's projections of the states", "program": "our DFT code", "known_error": "In our tests on 61 crystals, our DFT code and VASP agreed within 0.05 eV on a centre and 1 point on a share nine times in ten, but another choice of orbitals often changes a share by 10 to 60% of itself, and typically moves a centre by 0.1 eV, or by 0.3 for an early metal's d and 0.7 for a metal's p."}, "notes": ["Our DFT code projects the states on free atoms' orbitals, made orthogonal by Löwdin's method, and our own script averages over energy, so counts and shares are approximate.", "A shell's centre is the mean energy of the middle 80% of its filled states, over all its element's atoms, and its marks are the means around their 10% and 90% points. Its count includes its share of the bonds, so a formally empty shell has one too.", "Energies are from the Fermi level, and states are counted down to −12 eV, or −17 for Sn 5s, Sn 5p and P 3p. A shell may have gaps between its marks, so its centre is a mean and needn't be a level. Weight in a distant band can pull a mark far out, and the centre too.", "Densities of states are of both spins, and are converged to about 5%, except beside narrow peaks and in dips. Those at the Fermi level are averaged over about 0.1 eV, so beside a steep edge they take in its tail.", "The rest of the states lies in shells that aren't named, such as most elements' outer s, or in no orbital, as between the atoms. Most metals' empty p shells aren't projected on, so their neighbours' counts and shares take in part of that weight.", "These states are calculated without spin–orbit coupling, which would split Ir 5d and Sn 5p."], "caution": "The crystal's structure or ground state is in some doubt; see the notes after the results.", "values": {"filled_shells": {"Ir 5d": {"electrons_per_atom": 8.0, "centre_eV": -3.64, "lower_mark_eV": -6.6, "upper_mark_eV": -1.5}, "Sn 5s": {"electrons_per_atom": 1.4, "centre_eV": -8.28, "lower_mark_eV": -10.2, "upper_mark_eV": -3.7}, "Sn 5p": {"electrons_per_atom": 2.6, "centre_eV": -4.17, "lower_mark_eV": -8.2, "upper_mark_eV": -1.3}, "P 3p": {"electrons_per_atom": 3.3, "centre_eV": -6.01, "lower_mark_eV": -8.1, "upper_mark_eV": -2.2}}, "states_at_the_fermi_level_per_eV_per_atom": 0.027, "mean_states_per_eV_per_atom_in_ranges_from_the_fermi_level": {"−1.5 to 0 eV": 0.39, "−0.3 to 0 eV": 0.081, "0 to 0.3 eV": 0.12, "0 to 1.5 eV": 0.4}, "shares_at_the_fermi_level_percent": {"Ir 5d": 58, "P 3p": 18, "Sn 5p": 9, "Sn 5s": 6, "the rest": 9}, "states_at_the_fermi_level_per_eV_per_atom_of_its_element": {"Ir 5d": 0.032, "Sn 5s": 0.006, "Sn 5p": 0.01, "P 3p": 0.019}}, "structure": {"cell": {"a": 7.339, "b": 6.603, "c": 5.58, "beta": 91.08}, "sites": [["Ir", "4e", 0.0888, 0.1882, 0.5574], ["Ir", "4e", 0.3282, 0.7216, -0.0054], ["Sn", "4e", 0.3778, 0.1009, 0.2123], ["P", "4e", 0.1179, 0.5931, 0.2827]], "relaxed_in": "r²SCAN", "starting_structure": "a guess, made by putting other elements into another crystal's structure, and relaxing or resizing it with learned potentials"}, "ground_state": {"method": "r²SCAN", "program": "our DFT code", "energy_above_hull_meV_per_atom": 2, "magnetic_order": "none"}, "notes_on_the_results": {"notes": ["Within 1.5 eV of the Fermi level the density of states, per eV and atom and averaged over about 0.1 eV, is highest (0.84) at the lower end of that range. Within 1.5 eV of the Fermi level it is lowest (0.025) at −0.05 eV.", "The remaining notes are on the crystal's structure and ground state.", "The crystal's relaxation moved far from the starting structure.", "The ground state's bands, in r²SCAN, touch or overlap only slightly, and that functional can close a real gap."]}, "run_times": {"this_property": ["Our DFT code, r²SCAN single point with density of states (16 atoms, 210 k-points, 1,080-point k-mesh for the density of states): 62 s on 16 vCPUs (AMD EPYC)."]}}